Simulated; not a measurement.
{"material": "Fd-3m Si(100) on I4₁/a BaMoO₄(001)", "family": "junctions of semiconductors and insulators", "design": {"substrate": "BaMoO4", "film": "Si", "fit": 1}, "method": "One abrupt interface between two stoichiometric slabs in vacuum, at 0 K, with the film strained to the substrate. Indices are on the axes of each space group's standard setting. Each crystal was relaxed beforehand in r²SCAN+rVV10 in VASP. The learned potential PET-MAD ranked its faces and endings, and with D3 chose the arrangement, and but for magnetic metals and some other magnets set the film's thinning and inner displacements and each slab's far face, which DFT holds as they are. r²SCAN+rVV10 in our DFT code (PAW, 480 eV, dipole correction) relaxed up to 6 Å on each side of the interface, and the same atoms of each slab alone, for up to three pairs of endings. The values are those of the pair with the highest work of separation less the cost of its two cuts, which is the potential's less what the bare slabs gain in DFT. Band edges are those of the unstrained bulk crystals in HSE06, plus any spin–orbit shift from r²SCAN in VASP, lined up by the atoms' potentials in each slab's middle, and followed to the interface along any field there.", "check_against_measurements": {"summary": "The valence offsets were compared with published measurements on 103 pairs, whatever face was measured, and the conduction offsets on 40, many of them derived from measured gaps. They were 0.91 and 0.93 eV off (root mean square). Half of the valence offsets were within 0.38 eV, but 19 missed by over 1 eV, and the worst by 3.9 eV. Sorted afterwards, those with a face that is said to be made neutral by a partly filled plane, or with a warning of a field, did no better than predicting no change, and those with a gap of over 6 eV were about 1.2 eV off. The work and the dipole are unchecked. About a fifth of the library was added after this comparison: most of its magnets, ordered alloys and semimetals, every crystal of over 24 atoms, and those with Pr, Nd or a noble gas.", "properties": {"valence offset": {"bar": "missed, with a mean error in a change of 0.92 eV, against a bar of 0.35 and 1.76 for predicting no change", "least_change_taken_as_resolved": "0.95 eV"}, "conduction offset": {"bar": "missed, with a mean error in a change of 0.70 eV, against a bar of 0.35 and 1.42 for predicting no change", "least_change_taken_as_resolved": "0.95 eV"}}}, "known_limit": "Our DFT code often warns that a k-mesh, which is shifted off Γ, lacks the crystal's symmetry. For 107 bulk crystals with that warning, the HSE06 gaps were within 0.1 eV of VASP's. Its effect on the slabs is untested.", "warnings": ["Nothing tests how far the two crystals would react in time, or whether this interface could be grown. Other faces, endings or oxygen contents can give very different values."], "caution": "Some of these results are doubtful; see the notes after them.", "substrate": {"formula": "BaMoO4", "space_group": "I4_1/a", "lattice_lengths_A": [5.588, 5.588, 12.626], "face": "(001)", "cells_in_the_ending": 1, "outer_planes_before_relaxing": "O₂, BaMo at 1.0 Å, O₂ at 2.0 Å", "on_the_relaxed_bare_face": "each element's outermost atom lies at a depth of 0.0 Å for O, 0.9 Å for Ba and 1.0 Å for Mo", "hse06_gap_eV": 5.52, "r2scan_rvv10_gap_without_spin_orbit_coupling_eV": 4.45, "spin_orbit_coupling_included": true, "bare_ionisation_energy_eV": 7.99, "bare_electron_affinity_eV": 2.47}, "film": {"formula": "Si", "space_group": "Fd-3m", "lattice_lengths_A": [5.431, 5.431, 5.431], "face": "(100)", "cells_in_the_ending": 1, "outer_planes_before_relaxing": "Si, Si at 1.4 Å, Si at 2.7 Å", "note": "The lattice lengths are the unstrained crystal's, and the bare levels the strained film's.", "hse06_gap_eV": 1.12, "r2scan_rvv10_gap_without_spin_orbit_coupling_eV": 0.72, "spin_orbit_coupling_included": false, "bare_ionisation_energy_eV": 5.17, "bare_electron_affinity_eV": 4.05}, "fit": "2 cells of Si(100) on 1 of BaMoO₄(001), with [010] along [100], in 31.2 Å² and 74 atoms; the film is strained by +2.9% and +2.9% in the plane and −2.5% along its normal", "values": {"valence_offset_eV": 4.25, "conduction_offset_eV": -0.16, "work_of_separation_J_per_m2": 0.98, "shortest_distance_across_A": 1.75, "interface_dipole_eV": 1.43, "alignment": "straddling (type I), with the lower conduction edge in Si and the higher valence edge in Si"}, "standard_errors": {}, "definitions": {"valence_offset_eV": "The film's valence edge less the substrate's.", "conduction_offset_eV": "The film's conduction edge less the substrate's.", "work_of_separation_J_per_m2": "The energy to part the interface into two relaxed slabs, with the film still strained.", "shortest_distance_across_A": "The shortest distance between an atom of the substrate and one of the film.", "interface_dipole_eV": "How far joining raises the film's levels against the substrate's, from where a common vacuum level puts them."}, "search": ["the learned potential PET-MAD, with D3's dispersion, relaxed 32 placings, and has a work of separation of 1.06 J/m² for this one", "BaMoO₄ ends, before relaxing and in one cell of its face, in O₂, BaMo at 1.0 Å, O₂ at 2.0 Å", "Si ends, before relaxing and in one cell of its face, in Si, Si at 1.4 Å, Si at 2.7 Å", "the far face of Si, away from the interface, is capped with hydrogen, which the count of atoms includes"], "other_endings": [], "bonding": "shortest distance across 1.75 Å (Si–O, the film's atom first); contacts within 1.17 times their covalent radii and 0.7 Å of both atoms' shortest: Si–O 3.2 per nm² at 1.75 Å, Si–Ba 3.2 per nm² at 3.39 Å", "structure": {"cell_A": [[5.588, 0.0, 0.0], [0.0, 5.588, 0.0], [0.0, 0.0, 56.0]], "symbols": "O O Ba Mo O O O O Ba Mo O O O O Ba Mo O O O O Ba Mo O O O O Ba Mo O O O O Ba Mo O O Si Si Si Si Si Si Si Si Si Si Si Si Si Si Si Si Si H H Si Si Si Si Si Si Si Si Si Si Si Si Si Si Si Si Si H H", "substrate_atoms": 36, "positions_from_the_learned_potential_A": [[1.22, 3.56, 7.05], [4.35, 2.03, 7.05], [2.79, 5.59, 7.99], [5.58, 2.79, 8.04], [4.81, 4.1, 8.99], [0.78, 1.48, 8.98], [3.49, 1.49, 10.15], [2.09, 4.09, 10.15], [5.59, 0.0, 11.13], [2.79, 2.79, 11.14], [1.5, 2.1, 12.13], [4.09, 3.49, 12.13], [4.09, 0.69, 13.3], [1.5, 4.9, 13.3], [0.0, 2.79, 14.29], [2.79, 0.0, 14.29], [2.1, 1.3, 15.28], [3.49, 4.29, 15.28], [0.69, 4.29, 16.45], [4.9, 1.3, 16.45], [2.79, 2.79, 17.45], [0.0, 0.0, 17.45], [4.29, 4.9, 18.44], [1.3, 0.69, 18.44], [1.3, 3.49, 19.61], [4.29, 2.1, 19.61], [2.79, 5.58, 20.52], [5.59, 2.8, 20.59], [4.91, 4.1, 21.6], [0.67, 1.51, 21.62], [3.37, 1.37, 22.79], [2.23, 4.11, 22.86], [0.08, 0.04, 23.76], [2.96, 2.78, 23.75], [1.67, 2.29, 25.01], [4.45, 3.27, 24.5], [1.11, 2.32, 47.6], [2.72, 1.14, 46.33], [1.32, 5.33, 45.01], [5.5, 1.13, 43.68], [1.3, 2.53, 42.36], [2.7, 1.13, 41.04], [1.3, 5.33, 39.71], [5.49, 1.13, 38.39], [1.3, 2.53, 37.06], [2.7, 1.13, 35.74], [1.3, 5.33, 34.42], [5.49, 1.13, 33.09], [1.3, 2.53, 31.77], [2.7, 1.14, 30.39], [1.25, 5.27, 29.11], [5.46, 1.09, 27.74], [1.88, 1.95, 26.7], [1.55, 2.76, 48.95], [0.07, 1.29, 47.86], [3.9, 5.11, 47.6], [5.52, 3.93, 46.33], [4.12, 2.54, 45.01], [2.7, 3.92, 43.68], [4.1, 5.33, 42.36], [5.49, 3.93, 41.04], [4.1, 2.53, 39.71], [2.7, 3.93, 38.39], [4.1, 5.33, 37.06], [5.49, 3.93, 35.74], [4.1, 2.53, 34.42], [2.7, 3.93, 33.09], [4.1, 5.33, 31.77], [5.5, 3.93, 30.5], [4.17, 2.58, 29.1], [2.72, 3.94, 27.78], [3.57, 0.21, 26.51], [4.34, 5.55, 48.95], [2.87, 4.08, 47.86]], "relaxed_positions_A": [[1.22, 3.56, 7.05], [4.35, 2.03, 7.05], [2.79, 5.59, 7.99], [5.58, 2.79, 8.04], [4.81, 4.1, 8.99], [0.78, 1.48, 8.98], [3.49, 1.49, 10.15], [2.09, 4.09, 10.15], [5.59, 0.0, 11.13], [2.79, 2.79, 11.14], [1.5, 2.1, 12.13], [4.09, 3.49, 12.13], [4.09, 0.69, 13.3], [1.5, 4.9, 13.3], [0.0, 2.79, 14.29], [2.79, 0.0, 14.29], [2.1, 1.3, 15.28], [3.49, 4.29, 15.28], [0.69, 4.29, 16.45], [4.9, 1.3, 16.45], [2.79, 2.79, 17.45], [0.0, 0.0, 17.45], [4.29, 4.9, 18.44], [1.3, 0.69, 18.44], [1.3, 3.49, 19.61], [4.29, 2.1, 19.61], [2.8, 5.56, 20.6], [5.59, 2.79, 20.6], [4.94, 4.1, 21.6], [0.67, 1.49, 21.61], [3.42, 1.38, 22.75], [2.22, 4.06, 22.79], [0.11, 0.02, 23.86], [2.96, 2.77, 23.75], [1.6, 2.36, 24.95], [4.42, 3.31, 24.49], [1.05, 2.37, 47.54], [2.66, 1.19, 46.27], [1.26, 5.38, 44.95], [5.44, 1.18, 43.62], [1.24, 2.58, 42.3], [2.64, 1.18, 40.98], [1.24, 5.37, 39.65], [5.43, 1.18, 38.33], [1.24, 2.58, 37.0], [2.64, 1.18, 35.68], [1.24, 5.37, 34.36], [5.43, 1.18, 33.03], [1.24, 2.58, 31.71], [2.64, 1.18, 30.32], [1.19, 5.32, 29.05], [5.38, 1.13, 27.68], [1.81, 2.01, 26.66], [1.49, 2.8, 48.89], [0.01, 1.34, 47.8], [3.84, 5.16, 47.54], [5.46, 3.98, 46.27], [4.06, 2.59, 44.95], [2.64, 3.97, 43.62], [4.04, 5.37, 42.3], [5.43, 3.98, 40.98], [4.04, 2.58, 39.65], [2.64, 3.98, 38.33], [4.04, 5.37, 37.0], [5.43, 3.98, 35.68], [4.04, 2.58, 34.36], [2.64, 3.98, 33.03], [4.04, 5.37, 31.71], [5.43, 3.98, 30.43], [4.1, 2.63, 29.04], [2.67, 4.01, 27.72], [3.49, 0.27, 26.42], [4.28, 5.6, 48.89], [2.81, 4.13, 47.8]], "largest_force_eV_per_A": 0.062}, "notes_on_the_results": {"warnings": ["Alone, the slab of Si has states deep in its gap, as a face that isn't fully reconstructed does. Its bare levels, the dipole and the work may therefore be far from a real surface's, and so may the line-up where the crystals hardly bond."]}, "run_times": ["structure search with the learned potential PET-MAD and D3 (74 atoms): 168 s on 16 vCPUs (AMD EPYC).", "r²SCAN+rVV10 potentials and edges of a bulk crystal in our DFT code, 2 runs (2 to 12 atoms): 5 to 6 s each on 16 vCPUs (AMD EPYC, Intel Xeon).", "HSE06 band edges of a bulk crystal in our DFT code, 2 runs (2 to 12 atoms): 6 to 9 s each on 16 vCPUs (AMD EPYC, Intel Xeon).", "r²SCAN+rVV10 relaxation of a slab in our DFT code, 3 runs (36 to 74 atoms): 37 to 141 s each on 16 vCPUs (AMD EPYC, Intel Xeon).", "r²SCAN+rVV10 single point of a slab in our DFT code, 3 runs (36 to 74 atoms): 13 to 53 s each on 16 vCPUs (AMD EPYC, Intel Xeon)."]}